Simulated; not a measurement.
{"formula": "Y2Ni4InSi3", "space_group": "P-4m2", "property": "plasma frequency and Fermi velocity", "method": {"name": "r²SCAN", "program": "The DFT code and BoltzTraP2 26.3.1", "known_error": "In our tests on 28 metals, its plasma frequencies missed the measured ones by 13% in the median and were mostly too high, most of all in the magnets Fe and FeSn, at 1.7 and 2.6 times the measured."}, "notes": ["BoltzTraP2 interpolated the bands from 2023 irreducible k-points. The sums over the Fermi surface are at 300 K, without spin–orbit coupling. The plasma frequency is Drude's, unscreened. All electrons are taken to have one mean free path λ, which isn't calculated. Correlations that make electrons heavier are left out."], "structure": {"cell": {"a": 4.013, "c": 9.774}, "sites": [["Y", "2g", 0, 0.5, 0.2377], ["Ni", "1a", 0, 0, 0], ["Ni", "1b", 0.5, 0.5, 0], ["Ni", "2g", 0, 0.5, 0.6494], ["In", "1c", 0.5, 0.5, 0.5], ["Si", "1d", 0, 0, 0.5], ["Si", "2g", 0, 0.5, 0.8799]], "relaxed_in": "r²SCAN", "starting_structure": "a guess, made by putting other elements into a known structure and scaling its cell"}, "values": {"plasma_frequency_eV": 4.56, "rms_fermi_velocity_1e5_m_per_s": 4.9, "resistivity_times_mean_free_path_1e-16_ohm_m2": 12.0, "lowest_plasma_frequency_eV": 3.61, "highest_plasma_frequency_eV": 4.97, "resistivity_times_mean_free_path_along_best_axis_1e-16_ohm_m2": 10.1, "resistivity_times_mean_free_path_along_worst_axis_1e-16_ohm_m2": 19.6}, "ground_state": {"method": "r²SCAN", "program": "dft", "energy_above_hull_meV_per_atom": 64, "magnetic_order": "none"}, "notes_on_the_results": {"notes": ["The plasma frequency is 4.97 eV in the ab plane and 3.61 along c, with a root mean square of 4.56. On their own k-mesh, these sums have 0.52 states per eV and atom at the Fermi level.", "The resistivity times λ is 10.1 × 10⁻¹⁶ Ω m² in the ab plane and 19.6 along c, with a harmonic mean of 12.0."]}, "run_times": {"this_property": ["r²SCAN single point with band energies (10 atoms, 294 k-points, bands at 60 k-points): 25 s on 4 vCPUs (AMD EPYC).", "r²SCAN single point with band energies, 9 runs (10 atoms, 294 k-points): from 13 s (bands at 135 k-points) to 31 s (bands at 1,011 k-points) on 16 vCPUs (AMD EPYC), summing to 3.5 min.", "BoltzTraP2, band interpolation and Boltzmann transport, 5 runs (10 atoms, 7 bands): from 5 s (60 irreducible k-points) to 38 s (2,023 irreducible k-points) on 4 vCPUs (AMD EPYC), summing to 65 s.", "Together these used 62 vCPU-minutes."]}}